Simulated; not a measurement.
{"formula": "Sr2TiS8O28", "space_group": "P2_1/c", "property": "orbital make-up of the electronic states", "method": {"name": "r²SCAN, with Löwdin's projections of the states", "program": "our DFT code", "known_error": "In our tests on 61 crystals, our DFT code and VASP agreed within 0.05 eV on a centre and 1 point on a share nine times in ten, but another choice of orbitals often changes a share by 10 to 60% of itself, and typically moves a centre by 0.1 eV, or by 0.3 for an early metal's d and 0.7 for a metal's p."}, "notes": ["Our DFT code projects the states on free atoms' orbitals, made orthogonal by Löwdin's method, and our own script averages over energy, so counts and shares are approximate.", "A shell's centre is the mean energy of the middle 80% of its filled states, over all its element's atoms, and its marks are the means around their 10% and 90% points. Its count includes its share of the bonds, so a formally empty shell has one too.", "Energies are from the valence-band top, and states are counted down to −12 eV. A shell may have gaps between its marks, so its centre is a mean and needn't be a level. Weight in a distant band can pull a mark far out, and the centre too.", "The shares of the highest filled and the lowest empty state are means over any states that are degenerate with them. Those within 0.3 eV can differ, since a flatter band nearby can outweigh that state.", "The rest of the states lies in shells that aren't named, such as most elements' outer s, or in no orbital, as between the atoms. Most metals' empty p shells aren't projected on, so their neighbours' counts and shares take in part of that weight.", "The empty d shell of Sr is projected on for the shares, and not for the counts.", "The d shell of Sr is wide enough to take in part of the neighbours' states, so its weight in the filled states can be too high.", "The remaining notes are on the crystal's structure and ground state.", "The gap in r²SCAN is typically 20 to 30% too narrow, by our tests."], "caution": "Some of these results are doubtful; see the notes after them.", "structure": {"cell": {"a": 6.975, "b": 13.24, "c": 13.461, "beta": 113.69}, "sites": [["Sr", "4e", 0.354, 0.135, 0.6572], ["Ti", "2a", 0, 0, 0], ["S", "4e", 0.1129, 0.7264, 0.5909], ["S", "4e", 0.1857, 0.5267, 0.8951], ["S", "4e", 0.2775, 0.0864, 0.2357], ["S", "4e", 0.2919, 0.1535, 0.9383], ["O", "4e", 0.0234, 0.6925, 0.0168], ["O", "4e", 0.0367, 0.0409, 0.66], ["O", "4e", 0.0592, 0.193, 0.86], ["O", "4e", 0.0994, 0.0268, 0.1537], ["O", "4e", 0.1295, 0.6328, 0.5316], ["O", "4e", 0.2265, 0.0841, 0.339], ["O", "4e", 0.2607, 0.1909, 0.2058], ["O", "4e", 0.2467, 0.0617, 0.9916], ["O", "4e", 0.2616, 0.0046, 0.5063], ["O", "4e", 0.31, 0.6009, 0.8695], ["O", "4e", 0.2973, 0.7428, 0.6862], ["O", "4e", 0.3801, 0.126, 0.8634], ["O", "4e", 0.3933, 0.2298, 0.0169], ["O", "4e", 0.4726, 0.0368, 0.2568]], "relaxed_in": "r²SCAN", "starting_structure": "a guess, made by putting other elements into another crystal's structure, and relaxing or resizing it with learned potentials"}, "values": {"filled_shells": {"Ti 3d": {"electrons_per_atom": 2.0, "centre_eV": -4.84, "lower_mark_eV": -8.9, "upper_mark_eV": -1.6}, "S 3p": {"electrons_per_atom": 1.3, "centre_eV": -6.71, "lower_mark_eV": -10.9, "upper_mark_eV": -3.3}, "O 2p": {"electrons_per_atom": 4.8, "centre_eV": -3.34, "lower_mark_eV": -7.5, "upper_mark_eV": -1.0}}, "shares_within_0.3_eV_of_the_valence_band_top_percent": {"O 2p": 99, "the rest": 1}, "shares_within_0.3_eV_of_the_conduction_band_bottom_percent": {"Ti 3d": 81, "O 2p": 14, "S 3p": 1, "the rest": 3}, "shares_of_the_highest_filled_state_percent": {"O 2p": 99, "the rest": 1}, "shares_of_the_lowest_empty_state_percent": {"Ti 3d": 82, "O 2p": 12, "S 3p": 1, "the rest": 4}}, "ground_state": {"method": "r²SCAN", "program": "our DFT code", "energy_above_hull_meV_per_atom": 0, "magnetic_order": "none"}, "notes_on_the_results": {"notes": ["What a shell has below the lowest energy that is counted, as in the 2s bands of N, O and F, is left out, so its count can be short. That limit may run through a band here, so the marks and centres of S 3p may depend on it."]}, "run_times": {"this_property": ["Our DFT code, r²SCAN single point with density of states, 2 runs (78 atoms, 36 k-points, 200-point k-mesh for the density of states): 6.5 to 7.1 min each on 16 vCPUs (AMD EPYC).", "Of these, the runs added for the analysis of the shells (methods run: r²SCAN) used 1.9 vCPU-hours.", "Of these, the runs added for the analysis of the band edges (methods run: r²SCAN) used 1.7 vCPU-hours.", "A calculation may also rest on runs that weren't added for it."]}}